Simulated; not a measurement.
{"material": "I-42d AgGaTe₂(101) on P6₃mc ZnO(11-20)", "family": "junctions of semiconductors and insulators", "design": {"substrate": "ZnO", "film": "AgGaTe2", "fit": 1}, "method": "One abrupt interface between two stoichiometric slabs in vacuum, at 0 K, with the film strained to the substrate. Indices are on the axes of each space group's standard setting. Each crystal was relaxed beforehand in r²SCAN+rVV10 in VASP. The learned potential PET-MAD ranked its faces and endings, and with D3 chose the arrangement, and but for magnetic metals and some other magnets set the film's thinning and inner displacements and each slab's far face, which DFT holds as they are. r²SCAN+rVV10 in our DFT code (PAW, 480 eV, dipole correction) relaxed up to 6 Å on each side of the interface, and the same atoms of each slab alone, for up to three pairs of endings. The values are those of the pair with the highest work of separation less the cost of its two cuts, which is the potential's less what the bare slabs gain in DFT. Band edges are those of the unstrained bulk crystals in HSE06, plus any spin–orbit shift from r²SCAN in VASP, lined up by the atoms' potentials in each slab's middle, and followed to the interface along any field there.", "check_against_measurements": {"summary": "The valence offsets were compared with published measurements on 103 pairs, whatever face was measured, and the conduction offsets on 40, many of them derived from measured gaps. They were 0.91 and 0.93 eV off (root mean square). Half of the valence offsets were within 0.38 eV, but 19 missed by over 1 eV, and the worst by 3.9 eV. Sorted afterwards, those with a face that is said to be made neutral by a partly filled plane, or with a warning of a field, did no better than predicting no change, and those with a gap of over 6 eV were about 1.2 eV off. The work and the dipole are unchecked. About a fifth of the library was added after this comparison: most of its magnets, ordered alloys and semimetals, every crystal of over 24 atoms, and those with Pr, Nd or a noble gas.", "properties": {"valence offset": {"bar": "missed, with a mean error in a change of 0.92 eV, against a bar of 0.35 and 1.76 for predicting no change", "least_change_taken_as_resolved": "0.95 eV"}, "conduction offset": {"bar": "missed, with a mean error in a change of 0.70 eV, against a bar of 0.35 and 1.42 for predicting no change", "least_change_taken_as_resolved": "0.95 eV"}}}, "known_limit": "Our DFT code often warns that a k-mesh, which is shifted off Γ, lacks the crystal's symmetry. For 107 bulk crystals with that warning, the HSE06 gaps were within 0.1 eV of VASP's. Its effect on the slabs is untested.", "warnings": ["Nothing tests how far the two crystals would react in time, or whether this interface could be grown. Other faces, endings or oxygen contents can give very different values."], "substrate": {"formula": "ZnO", "space_group": "P6_3mc", "lattice_lengths_A": [3.232, 3.232, 5.202], "face": "(11-20)", "cells_in_the_ending": 1, "outer_planes_before_relaxing": "Zn₂O₂, Zn₂O₂ at 1.6 Å", "on_the_relaxed_bare_face": "each element's outermost atom lies at a depth of 0.0 Å for O and 0.2 Å for Zn", "hse06_gap_eV": 2.52, "r2scan_rvv10_gap_without_spin_orbit_coupling_eV": 1.19, "spin_orbit_coupling_included": true, "bare_ionisation_energy_eV": 7.15, "bare_electron_affinity_eV": 4.62}, "film": {"formula": "AgGaTe2", "space_group": "I-42d", "lattice_lengths_A": [6.32, 6.32, 12.068], "face": "(101)", "cells_in_the_ending": 1, "outer_planes_before_relaxing": "Te, Ga at 0.6 Å, Te at 1.3 Å, Ga at 2.0 Å", "on_the_relaxed_bare_face": "each element's outermost atom lies at a depth of 0.0 Å for Te, 1.2 Å for Ga and 3.1 Å for Ag", "note": "The lattice lengths are the unstrained crystal's, and the bare levels the strained film's.", "hse06_gap_eV": 1.06, "r2scan_rvv10_gap_without_spin_orbit_coupling_eV": 0.77, "spin_orbit_coupling_included": true, "bare_ionisation_energy_eV": 5.23, "bare_electron_affinity_eV": 4.18}, "fit": "2 cells of AgGaTe₂(101) on 3 of ZnO(11-20), with [1-1-1] along [1-101], in 87.4 Å² and 232 atoms; the film is strained by +4.2% and −2.6% in the plane and −0.3% along its normal", "values": {"valence_offset_eV": 1.53, "conduction_offset_eV": 0.07, "work_of_separation_J_per_m2": 0.64, "shortest_distance_across_A": 1.92, "interface_dipole_eV": -0.38, "alignment": "between types I and II, as the two conduction edges are nearly level"}, "standard_errors": {}, "definitions": {"valence_offset_eV": "The film's valence edge less the substrate's.", "conduction_offset_eV": "The film's conduction edge less the substrate's.", "work_of_separation_J_per_m2": "The energy to part the interface into two relaxed slabs, with the film still strained.", "shortest_distance_across_A": "The shortest distance between an atom of the substrate and one of the film.", "interface_dipole_eV": "How far joining raises the film's levels against the substrate's, from where a common vacuum level puts them."}, "search": ["the learned potential PET-MAD, with D3's dispersion, relaxed 32 placings of 2 pairs of endings, and has a work of separation of 0.62 J/m² for this one", "ZnO ends, before relaxing and in one cell of its face, in Zn₂O₂, Zn₂O₂ at 1.6 Å", "AgGaTe₂ ends, before relaxing and in one cell of its face, in Te, Ga at 0.6 Å, Te at 1.3 Å, Ga at 2.0 Å"], "other_endings": ["in the same DFT with AgGaTe₂ ending in Ag, Te at 0.7 Å, Ag at 1.4 Å, Te at 2.2 Å, which ranks 0.12 J/m² behind: valence offset +1.52 eV, conduction offset +0.06 eV, dipole −0.50 eV and work of separation 0.53 J/m², with a bare ionisation energy of 5.13 eV for AgGaTe₂ and Ag–O nearest across (its joined cell's furthest atom, of Ag, moved 1.69 Å; less sure, for a rearranged joined cell and a rearranged bare slab)"], "bonding": "shortest distance across 1.92 Å (Ga–O, the film's atom first); contacts within 1.17 times their covalent radii and 0.7 Å of both atoms' shortest: Ga–O 2.3 per nm² at 1.92 Å, Te–Zn 5.7 per nm² at 2.64–2.84 Å", "structure": {"cell_A": [[5.202, 5.598, 0.0], [-10.404, 5.598, 0.0], [0.0, 0.0, 57.6]], "symbols": "Zn Zn O O Zn Zn O O Zn Zn O O Zn Zn O O Zn Zn O O Zn Zn O O Zn Zn O O Zn Zn O O Zn Zn O O Zn Zn O O Zn Zn O O Zn Zn O O Zn Zn O O Zn Zn O O Zn Zn O O Zn Zn O O Zn Zn O O Zn Zn O O Zn Zn O O Zn Zn O O Zn Zn O O Zn Zn O O Zn Zn O O Zn Zn O O Zn Zn O O Zn Zn O O Zn Zn O O Zn Zn O O Zn Zn O O Zn Zn O O Zn Zn O O Zn Zn O O Zn Zn O O Zn Zn O O Zn Zn O O Zn Zn O O Zn Zn O O Zn Zn O O Zn Zn O O Zn Zn O O Zn Zn O O Zn Zn O O Ag Te Ag Te Ga Te Ga Te Ag Te Ag Te Ga Te Ga Te Ag Te Ag Te Ga Te Ga Te Ag Te Ag Te Ga Te Ga Te Ag Te Ag Te Ga Te Ga Te Ag Te Ag Te Ga Te Ga Te Ag Te Ag Te Ga Te Ga Te Ag Te Ag Te Ga Te Ga Te", "substrate_atoms": 168, "positions_from_the_learned_potential_A": [[-5.34, 6.31, 7.32], [-7.94, 4.9, 7.33], [-1.96, 6.58, 7.08], [-4.56, 10.23, 7.08], [-5.2, 9.29, 8.65], [-2.6, 7.51, 8.65], [-1.97, 9.36, 8.7], [-4.57, 7.44, 8.7], [-5.21, 6.51, 10.33], [-7.81, 4.68, 10.33], [-1.98, 6.55, 10.3], [-4.58, 10.25, 10.3], [-5.2, 9.33, 11.92], [-2.6, 7.46, 11.92], [-1.97, 9.33, 11.92], [-4.57, 7.46, 11.92], [-5.2, 6.53, 13.53], [-7.8, 4.66, 13.53], [-1.97, 6.53, 13.53], [-4.57, 10.26, 13.53], [-5.2, 9.33, 15.15], [-2.6, 7.46, 15.15], [-1.97, 9.33, 15.15], [-4.57, 7.46, 15.15], [-5.2, 6.53, 16.77], [-7.8, 4.66, 16.77], [-1.97, 6.53, 16.77], [-4.57, 10.26, 16.77], [-5.2, 9.33, 18.38], [-2.6, 7.46, 18.38], [-1.97, 9.33, 18.38], [-4.57, 7.46, 18.38], [-5.2, 6.53, 20.0], [-7.8, 4.66, 20.0], [-1.97, 6.53, 20.0], [-4.57, 10.26, 20.0], [-5.2, 9.33, 21.61], [-2.6, 7.46, 21.61], [-1.97, 9.33, 21.61], [-4.57, 7.46, 21.61], [-5.21, 6.51, 23.19], [-7.81, 4.64, 23.22], [-1.96, 6.52, 23.21], [-4.58, 10.29, 23.23], [-5.22, 9.33, 24.82], [-2.59, 7.41, 24.83], [-1.97, 9.28, 24.82], [-4.56, 7.48, 24.76], [-5.19, 6.48, 26.32], [-7.9, 4.61, 26.4], [-1.97, 6.4, 26.44], [-4.64, 10.31, 26.44], [-5.19, 9.24, 28.01], [-2.75, 7.42, 27.88], [-2.23, 9.22, 27.99], [-4.61, 7.43, 27.87], [-0.14, 0.71, 7.32], [2.47, 4.9, 7.33], [-7.16, 6.58, 7.08], [0.64, 4.63, 7.08], [-0.0, 3.69, 8.65], [-7.8, 7.51, 8.65], [3.23, 3.76, 8.7], [0.63, 1.84, 8.7], [-0.01, 0.92, 10.33], [2.59, 4.68, 10.33], [-7.19, 6.55, 10.3], [0.62, 4.65, 10.3], [0.0, 3.73, 11.92], [-7.8, 7.46, 11.92], [3.23, 3.73, 11.92], [0.63, 1.87, 11.92], [0.0, 0.93, 13.53], [2.6, 4.66, 13.53], [-7.18, 6.53, 13.53], [0.63, 4.66, 13.53], [0.0, 3.73, 15.15], [-7.8, 7.46, 15.15], [3.23, 3.73, 15.15], [0.63, 1.87, 15.15], [0.0, 0.93, 16.77], [2.6, 4.66, 16.77], [-7.18, 6.53, 16.77], [0.63, 4.66, 16.77], [0.0, 3.73, 18.38], [-7.8, 7.46, 18.38], [3.23, 3.73, 18.38], [0.63, 1.87, 18.38], [0.0, 0.93, 20.0], [2.6, 4.66, 20.0], [-7.18, 6.53, 20.0], [0.63, 4.66, 20.0], [0.0, 3.73, 21.61], [-7.8, 7.46, 21.61], [3.23, 3.73, 21.61], [0.63, 1.87, 21.61], [0.0, 0.96, 23.26], [2.59, 4.68, 23.2], [-7.19, 6.5, 23.2], [0.62, 4.66, 23.24], [-0.03, 3.76, 24.86], [-7.85, 7.46, 24.75], [3.21, 3.71, 24.78], [0.59, 1.88, 24.94], [-0.04, 0.95, 26.57], [2.62, 4.67, 26.38], [-7.18, 6.43, 26.29], [0.64, 4.68, 26.49], [0.12, 3.61, 28.07], [-7.58, 7.55, 27.78], [3.29, 3.74, 27.92], [0.87, 1.75, 28.35], [-0.14, 6.31, 7.32], [-2.74, 4.9, 7.33], [3.24, 6.58, 7.08], [-4.56, 4.63, 7.08], [-5.2, 3.69, 8.65], [-2.6, 1.91, 8.65], [-1.97, 3.76, 8.7], [0.63, 7.44, 8.7], [-0.01, 6.51, 10.33], [-2.61, 4.68, 10.33], [3.22, 6.55, 10.3], [-4.58, 4.65, 10.3], [-5.2, 3.73, 11.92], [-2.6, 1.87, 11.92], [-1.97, 3.73, 11.92], [0.63, 7.46, 11.92], [0.0, 6.53, 13.53], [-2.6, 4.66, 13.53], [3.23, 6.53, 13.53], [-4.57, 4.66, 13.53], [-5.2, 3.73, 15.15], [-2.6, 1.87, 15.15], [-1.97, 3.73, 15.15], [0.63, 7.46, 15.15], [0.0, 6.53, 16.77], [-2.6, 4.66, 16.77], [3.23, 6.53, 16.77], [-4.57, 4.66, 16.77], [-5.2, 3.73, 18.38], [-2.6, 1.87, 18.38], [-1.97, 3.73, 18.38], [0.63, 7.46, 18.38], [0.0, 6.53, 20.0], [-2.6, 4.66, 20.0], [3.23, 6.53, 20.0], [-4.57, 4.66, 20.0], [-5.2, 3.73, 21.61], [-2.6, 1.87, 21.61], [-1.97, 3.73, 21.61], [0.63, 7.46, 21.61], [0.02, 6.54, 23.24], [-2.6, 4.66, 23.22], [3.23, 6.54, 23.23], [-4.58, 4.65, 23.24], [-5.2, 3.71, 24.85], [-2.59, 1.87, 24.84], [-1.99, 3.73, 24.82], [0.62, 7.44, 24.9], [-0.03, 6.54, 26.52], [-2.57, 4.53, 26.55], [3.2, 6.53, 26.46], [-4.56, 4.62, 26.49], [-5.58, 4.0, 28.01], [-2.74, 1.84, 28.06], [-1.76, 3.42, 27.9], [0.32, 7.73, 28.22], [-7.11, 3.88, 49.77], [0.27, 8.24, 50.52], [-4.32, 4.86, 49.1], [-1.45, 4.96, 48.67], [-0.04, 7.18, 48.17], [-5.31, 6.68, 47.35], [-3.87, 8.82, 46.68], [-1.35, 8.24, 46.1], [-5.12, 4.86, 45.27], [-2.5, 4.28, 44.59], [-1.17, 6.6, 43.86], [-6.35, 6.08, 43.11], [-2.46, 2.71, 42.48], [-2.53, 7.85, 41.8], [-6.32, 4.38, 41.1], [-3.78, 3.84, 40.5], [-2.33, 6.06, 39.69], [0.3, 5.48, 39.01], [-3.57, 2.2, 38.27], [-3.55, 7.28, 37.53], [-2.27, 9.51, 36.9], [-4.93, 3.46, 36.21], [-3.52, 5.59, 35.52], [-0.98, 5.05, 34.92], [0.6, 7.19, 34.15], [-4.65, 6.97, 33.61], [-3.04, 9.1, 32.62], [-5.58, 3.09, 32.0], [-4.58, 5.51, 31.5], [-2.31, 5.33, 30.21], [-0.21, 7.09, 29.95], [-6.42, 6.13, 29.71], [0.69, 3.88, 49.77], [-7.53, 8.24, 50.52], [3.48, 4.86, 49.1], [-4.05, 10.55, 48.67], [-7.84, 7.18, 48.17], [2.5, 6.68, 47.35], [-1.27, 3.22, 46.68], [1.25, 2.64, 46.1], [2.68, 4.86, 45.27], [-5.1, 9.88, 44.59], [-8.97, 6.6, 43.86], [1.46, 6.08, 43.11], [-5.06, 8.3, 42.48], [0.07, 2.25, 41.8], [1.48, 4.38, 41.1], [-6.38, 9.44, 40.5], [0.28, 0.47, 39.69], [-7.5, 5.48, 39.01], [-6.17, 7.8, 38.27], [-0.95, 1.69, 37.53], [0.34, 3.91, 36.9], [2.87, 3.46, 36.21], [4.28, 5.59, 35.52], [-8.79, 5.05, 34.92], [-7.33, 7.24, 34.14], [3.19, 6.63, 33.34], [-1.1, 3.87, 32.31], [1.43, 2.65, 32.15], [3.11, 4.62, 31.62], [-4.86, 9.87, 30.62], [-9.03, 6.61, 30.05], [1.72, 5.4, 29.56]], "relaxed_positions_A": [[-5.34, 6.31, 7.32], [-7.94, 4.9, 7.33], [-1.96, 6.58, 7.08], [-4.56, 10.23, 7.08], [-5.2, 9.29, 8.65], [-2.6, 7.51, 8.65], [-1.97, 9.36, 8.7], [-4.57, 7.44, 8.7], [-5.21, 6.51, 10.33], [-7.81, 4.68, 10.33], [-1.98, 6.55, 10.3], [-4.58, 10.25, 10.3], [-5.2, 9.33, 11.92], [-2.6, 7.46, 11.92], [-1.97, 9.33, 11.92], [-4.57, 7.46, 11.92], [-5.2, 6.53, 13.53], [-7.8, 4.66, 13.53], [-1.97, 6.53, 13.53], [-4.57, 10.26, 13.53], [-5.2, 9.33, 15.15], [-2.6, 7.46, 15.15], [-1.97, 9.33, 15.15], [-4.57, 7.46, 15.15], [-5.2, 6.53, 16.77], [-7.8, 4.66, 16.77], [-1.97, 6.53, 16.77], [-4.57, 10.26, 16.77], [-5.2, 9.33, 18.38], [-2.6, 7.46, 18.38], [-1.97, 9.33, 18.38], [-4.57, 7.46, 18.38], [-5.2, 6.53, 20.0], [-7.8, 4.66, 20.0], [-1.97, 6.53, 20.0], [-4.57, 10.26, 20.0], [-5.2, 9.33, 21.61], [-2.6, 7.46, 21.61], [-1.97, 9.33, 21.61], [-4.57, 7.46, 21.61], [-5.22, 6.51, 23.2], [-7.81, 4.64, 23.23], [-1.95, 6.52, 23.21], [-4.58, 10.29, 23.23], [-5.22, 9.33, 24.83], [-2.58, 7.41, 24.83], [-1.97, 9.27, 24.81], [-4.55, 7.48, 24.75], [-5.18, 6.48, 26.32], [-7.89, 4.61, 26.4], [-1.95, 6.4, 26.43], [-4.64, 10.32, 26.44], [-5.18, 9.24, 28.0], [-2.72, 7.44, 27.87], [-2.21, 9.23, 27.98], [-4.58, 7.44, 27.84], [-0.14, 0.71, 7.32], [2.47, 4.9, 7.33], [-7.16, 6.58, 7.08], [0.64, 4.63, 7.08], [-0.0, 3.69, 8.65], [-7.8, 7.51, 8.65], [3.23, 3.76, 8.7], [0.63, 1.84, 8.7], [-0.01, 0.92, 10.33], [2.59, 4.68, 10.33], [-7.19, 6.55, 10.3], [0.62, 4.65, 10.3], [0.0, 3.73, 11.92], [-7.8, 7.46, 11.92], [3.23, 3.73, 11.92], [0.63, 1.87, 11.92], [0.0, 0.93, 13.53], [2.6, 4.66, 13.53], [-7.18, 6.53, 13.53], [0.63, 4.66, 13.53], [0.0, 3.73, 15.15], [-7.8, 7.46, 15.15], [3.23, 3.73, 15.15], [0.63, 1.87, 15.15], [0.0, 0.93, 16.77], [2.6, 4.66, 16.77], [-7.18, 6.53, 16.77], [0.63, 4.66, 16.77], [0.0, 3.73, 18.38], [-7.8, 7.46, 18.38], [3.23, 3.73, 18.38], [0.63, 1.87, 18.38], [0.0, 0.93, 20.0], [2.6, 4.66, 20.0], [-7.18, 6.53, 20.0], [0.63, 4.66, 20.0], [0.0, 3.73, 21.61], [-7.8, 7.46, 21.61], [3.23, 3.73, 21.61], [0.63, 1.87, 21.61], [0.0, 0.96, 23.26], [2.59, 4.68, 23.2], [-7.19, 6.5, 23.19], [0.62, 4.66, 23.24], [-0.03, 3.76, 24.87], [-7.85, 7.47, 24.75], [3.22, 3.71, 24.77], [0.59, 1.88, 24.94], [-0.04, 0.96, 26.58], [2.63, 4.68, 26.37], [-7.17, 6.43, 26.27], [0.64, 4.68, 26.49], [0.15, 3.62, 28.08], [-7.58, 7.55, 27.76], [3.31, 3.74, 27.88], [0.88, 1.74, 28.35], [-0.14, 6.31, 7.32], [-2.74, 4.9, 7.33], [3.24, 6.58, 7.08], [-4.56, 4.63, 7.08], [-5.2, 3.69, 8.65], [-2.6, 1.91, 8.65], [-1.97, 3.76, 8.7], [0.63, 7.44, 8.7], [-0.01, 6.51, 10.33], [-2.61, 4.68, 10.33], [3.22, 6.55, 10.3], [-4.58, 4.65, 10.3], [-5.2, 3.73, 11.92], [-2.6, 1.87, 11.92], [-1.97, 3.73, 11.92], [0.63, 7.46, 11.92], [0.0, 6.53, 13.53], [-2.6, 4.66, 13.53], [3.23, 6.53, 13.53], [-4.57, 4.66, 13.53], [-5.2, 3.73, 15.15], [-2.6, 1.87, 15.15], [-1.97, 3.73, 15.15], [0.63, 7.46, 15.15], [0.0, 6.53, 16.77], [-2.6, 4.66, 16.77], [3.23, 6.53, 16.77], [-4.57, 4.66, 16.77], [-5.2, 3.73, 18.38], [-2.6, 1.87, 18.38], [-1.97, 3.73, 18.38], [0.63, 7.46, 18.38], [0.0, 6.53, 20.0], [-2.6, 4.66, 20.0], [3.23, 6.53, 20.0], [-4.57, 4.66, 20.0], [-5.2, 3.73, 21.61], [-2.6, 1.87, 21.61], [-1.97, 3.73, 21.61], [0.63, 7.46, 21.61], [0.01, 6.54, 23.25], [-2.61, 4.67, 23.22], [3.23, 6.54, 23.23], [-4.58, 4.65, 23.24], [-5.2, 3.71, 24.85], [-2.59, 1.88, 24.84], [-1.99, 3.73, 24.82], [0.63, 7.44, 24.9], [-0.01, 6.55, 26.53], [-2.56, 4.53, 26.56], [3.2, 6.55, 26.46], [-4.54, 4.62, 26.48], [-5.56, 4.02, 28.02], [-2.75, 1.85, 28.07], [-1.73, 3.41, 27.9], [0.32, 7.74, 28.22], [-7.1, 3.88, 49.79], [0.28, 8.23, 50.54], [-4.32, 4.86, 49.11], [-1.45, 4.95, 48.68], [-0.03, 7.18, 48.18], [-5.3, 6.68, 47.36], [-3.87, 8.81, 46.7], [-1.34, 8.24, 46.12], [-5.12, 4.86, 45.29], [-2.49, 4.28, 44.61], [-1.16, 6.59, 43.87], [-6.34, 6.08, 43.13], [-2.46, 2.7, 42.5], [-2.52, 7.85, 41.81], [-6.32, 4.38, 41.11], [-3.78, 3.84, 40.51], [-2.32, 6.06, 39.7], [0.31, 5.48, 39.02], [-3.57, 2.2, 38.29], [-3.54, 7.28, 37.54], [-2.26, 9.51, 36.91], [-4.93, 3.46, 36.23], [-3.52, 5.59, 35.53], [-0.98, 5.04, 34.93], [0.6, 7.19, 34.17], [-4.65, 6.96, 33.61], [-3.06, 9.1, 32.62], [-5.62, 3.07, 32.02], [-4.6, 5.49, 31.5], [-2.31, 5.29, 30.24], [-0.21, 7.09, 29.94], [-6.41, 6.13, 29.71], [0.7, 3.88, 49.79], [-7.52, 8.23, 50.54], [3.48, 4.86, 49.11], [-4.05, 10.55, 48.68], [-7.83, 7.18, 48.18], [2.5, 6.68, 47.36], [-1.27, 3.22, 46.7], [1.26, 2.64, 46.12], [2.68, 4.86, 45.29], [-5.09, 9.87, 44.61], [-8.97, 6.59, 43.87], [1.46, 6.08, 43.13], [-5.06, 8.3, 42.5], [0.08, 2.25, 41.81], [1.48, 4.38, 41.11], [-6.38, 9.44, 40.51], [0.28, 0.46, 39.7], [-7.5, 5.48, 39.02], [-6.17, 7.8, 38.29], [-0.94, 1.68, 37.54], [0.34, 3.91, 36.91], [2.88, 3.46, 36.23], [4.28, 5.59, 35.53], [-8.78, 5.04, 34.93], [-7.32, 7.24, 34.16], [3.18, 6.63, 33.36], [-1.1, 3.86, 32.35], [1.43, 2.64, 32.15], [3.11, 4.62, 31.64], [-4.88, 9.87, 30.62], [-9.02, 6.6, 30.06], [1.72, 5.42, 29.58]], "largest_force_eV_per_A": 0.046}, "run_times": ["structure search with the learned potential PET-MAD and D3 (232 atoms): 443 s on 16 vCPUs (AMD EPYC).", "r²SCAN+rVV10 potentials and edges of a bulk crystal in our DFT code, 2 runs (4 to 8 atoms): 4 to 8 s each on 16 vCPUs (AMD EPYC).", "HSE06 band edges of a bulk crystal in our DFT code, 2 runs (4 to 8 atoms): 13 s each on 16 vCPUs (AMD EPYC, Intel Xeon).", "r²SCAN+rVV10 relaxation of a slab in our DFT code, 5 runs (64 to 232 atoms): 63 to 605 s each on 16 vCPUs (AMD EPYC).", "r²SCAN+rVV10 single point of a slab in our DFT code, 5 runs (64 to 232 atoms): 51 to 592 s each on 16 vCPUs (AMD EPYC, Intel Xeon)."]}